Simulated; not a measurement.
{"series": "Local modes of Y_Zr–H_i in Hf₀.₅Zr₀.₅O₂ in hafnia's polar orthorhombic form, with Hf and Zr in alternate (001) planes, by charge", "what_changes": "the charge", "about": "These values are gathered from the members' own records, and the series may have further members that aren't given here. A pair of members is compared in the methods that have both. The methods disagree on it if two put it in opposite orders, each by more than any stated margin, and it's otherwise too close to tell if one is within that margin. Signs are counted likewise. A percentage is null where the mean size is within the margin. Agreement between methods doesn't show that they're right.", "quantities": [{"quantity": "the harmonic wavenumber of the highest local vibrational mode of the defect's light atoms and their neighbours, in cm⁻¹", "methods_and_checks": ["Plane-wave PAW DFT in VASP, by finite displacements, in cells of 64 to 224 sites. Each method relaxes the defect itself, on one fixed lattice. A mode counts as local only outside the host's phonon bands, so a defect with none may still vibrate faster than one whose mode lies in a gap between them. Another method's value is for the mode that is highest in r²SCAN, though it may not be that method's own highest. It's r²SCAN's value times their ratio, which may be from a smaller cell or fewer k-points. A small v is a vacancy. For modes of H, r²SCAN passed a check against 43 measured lines, mostly stretches, in Si, Ge, III–V and II–VI compounds and oxides. Taking the anharmonic fundamental where one is given, it was 3.3% off on average and 12% at worst, and its changes between defects in one host were 15% off, with the right sign in all 61 that were over 3%. Ten of those stretches have only a harmonic value, which was 5% too high on average. With the same anharmonic shifts, HSE06 was about 4% off (mostly too high), PBEsol 6% (mostly too low) and RPBE 3%."], "members": [{"member": "-2", "note": "In r²SCAN it lies 86% above the host's phonon bands. The light atom with the largest share is H (98%), which is nearest to Hf at 2.01 Å and Zr at 2.06 Å.", "r²SCAN": 1462.0, "HSE06": 1455.0, "PBEsol": 1406.0, "RPBE": 1457.0}, {"member": "0", "note": "In r²SCAN it lies 356% above the host's phonon bands. The light atom with the largest share is H (94%), which is nearest to O at 0.97 Å and Y at 2.44 Å.", "r²SCAN": 3574.0, "HSE06": 3652.0, "PBEsol": 3372.0, "RPBE": 3482.0}], "agreement": {"margin": 10.0, "all methods": {"on_each_member's_sign": {"agree": 2, "disagree": 0}, "on_each_pair's_order": {"agree": 1, "disagree": 0}}, "HSE06 against r²SCAN": {"on_each_member's_sign": {"agree": 2, "disagree": 0}, "on_each_pair's_order": {"agree": 1, "disagree": 0}, "mean_difference": 35.5, "mean_absolute_difference_as_percent_of_the_mean_size": 1.7, "mean_absolute_difference_in_changes_between_members_as_percent_of_their_mean_size": 4.0}, "PBEsol against r²SCAN": {"on_each_member's_sign": {"agree": 2, "disagree": 0}, "on_each_pair's_order": {"agree": 1, "disagree": 0}, "mean_difference": -129.0, "mean_absolute_difference_as_percent_of_the_mean_size": 5.1, "mean_absolute_difference_in_changes_between_members_as_percent_of_their_mean_size": 6.9}, "RPBE against r²SCAN": {"on_each_member's_sign": {"agree": 2, "disagree": 0}, "on_each_pair's_order": {"agree": 1, "disagree": 0}, "mean_difference": -48.5, "mean_absolute_difference_as_percent_of_the_mean_size": 1.9, "mean_absolute_difference_in_changes_between_members_as_percent_of_their_mean_size": 4.1}}}]}